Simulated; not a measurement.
{"series": "Ions by the loss of X from Al(O)X, in the gas", "what_changes": "the ligand X", "about": "These values are gathered from the members' own records, and the series may have further members that aren't given here. A pair of members is compared in the methods that have both. The methods disagree on it if two put it in opposite orders, each by more than any stated margin, and it's otherwise too close to tell if one is within that margin. Signs are counted likewise. A percentage is null where the mean size is within the margin. Agreement between methods doesn't show that they're right.", "quantities": [{"quantity": "the threshold at 0 K of dissociative attachment, with the electron on what is lost, in eV", "methods_and_checks": ["A threshold is the least energy that an electron has to bring for the parts at rest, with no barrier or resonance calculated, and a negative one means that the step gives out energy. Single points in PySCF, in a triple-zeta basis with diffuse functions (quadruple zeta for CCSD(T)), on ωB97X-D3(BJ) structures, with a shared spin–orbit shift and, unless the value is vertical, zero-point energy. A member may never have been made. Each ion has the lowest form that any start reached. Other isomers weren't searched for, and may lie lower. Thresholds of attachment aren't checked against measurements."], "members": [{"member": "e⁻ + Al(O)H → AlO + H⁻ (X = H)", "ωB97M-V": 2.34, "PBE0-D3(BJ)": 2.33, "r²SCAN-D4": 2.28, "B2GP-PLYP-D3(BJ)": 2.7, "CCSD(T)": 2.44}, {"member": "e⁻ + Al(O)Me → AlO + CH3⁻ (X = Me)", "ωB97M-V": 3.09, "PBE0-D3(BJ)": 3.08, "r²SCAN-D4": 2.99, "B2GP-PLYP-D3(BJ)": 3.27, "CCSD(T)": 3.07}, {"member": "e⁻ + AlOF → AlO + F⁻ (X = F)", "ωB97M-V": 2.54, "PBE0-D3(BJ)": 2.45, "r²SCAN-D4": 2.51, "B2GP-PLYP-D3(BJ)": 2.72, "CCSD(T)": 2.65}, {"member": "e⁻ + AlOCl → AlO + Cl⁻ (X = Cl)", "ωB97M-V": 0.78, "PBE0-D3(BJ)": 0.74, "r²SCAN-D4": 0.76, "B2GP-PLYP-D3(BJ)": 0.99, "CCSD(T)": 0.87}, {"member": "e⁻ + AlOBr → AlO + Br⁻ (X = Br)", "ωB97M-V": 0.4, "PBE0-D3(BJ)": 0.37, "r²SCAN-D4": 0.38, "B2GP-PLYP-D3(BJ)": 0.63, "CCSD(T)": 0.47}, {"member": "e⁻ + AlOI → AlO + I⁻ (X = I)", "ωB97M-V": -0.05, "PBE0-D3(BJ)": -0.03, "r²SCAN-D4": -0.06, "B2GP-PLYP-D3(BJ)": 0.25, "CCSD(T)": 0.02}, {"member": "e⁻ + AlO(OH) → AlO + OH⁻ (X = OH, hydroxo)", "ωB97M-V": 3.07, "PBE0-D3(BJ)": 3.0, "r²SCAN-D4": 3.0, "B2GP-PLYP-D3(BJ)": 3.22, "CCSD(T)": 3.08}], "agreement": {"margin": 0.05, "all methods": {"on_each_member's_sign": {"agree": 6, "disagree": 1}, "on_each_pair's_order": {"agree": 19, "disagree": 0, "too_close_to_tell": 2}}, "PBE0-D3(BJ) against ωB97M-V": {"on_each_member's_sign": {"agree": 6, "disagree": 0, "too_close_to_tell": 1}, "on_each_pair's_order": {"agree": 20, "disagree": 0, "too_close_to_tell": 1}, "mean_difference": -0.0329, "mean_absolute_difference_as_percent_of_the_mean_size": 2.2, "mean_absolute_difference_in_changes_between_members_as_percent_of_their_mean_size": 2.9}, "r²SCAN-D4 against ωB97M-V": {"on_each_member's_sign": {"agree": 6, "disagree": 0, "too_close_to_tell": 1}, "on_each_pair's_order": {"agree": 20, "disagree": 0, "too_close_to_tell": 1}, "mean_difference": -0.0443, "mean_absolute_difference_as_percent_of_the_mean_size": 2.5, "mean_absolute_difference_in_changes_between_members_as_percent_of_their_mean_size": 2.5}, "B2GP-PLYP-D3(BJ) against ωB97M-V": {"on_each_member's_sign": {"agree": 6, "disagree": 0, "too_close_to_tell": 1}, "on_each_pair's_order": {"agree": 19, "disagree": 0, "too_close_to_tell": 2}, "mean_difference": 0.23, "mean_absolute_difference_as_percent_of_the_mean_size": 13.1, "mean_absolute_difference_in_changes_between_members_as_percent_of_their_mean_size": 5.6}, "CCSD(T) against ωB97M-V": {"on_each_member's_sign": {"agree": 6, "disagree": 0, "too_close_to_tell": 1}, "on_each_pair's_order": {"agree": 20, "disagree": 0, "too_close_to_tell": 1}, "mean_difference": 0.0614, "mean_absolute_difference_as_percent_of_the_mean_size": 3.8, "mean_absolute_difference_in_changes_between_members_as_percent_of_their_mean_size": 3.6}}}]}